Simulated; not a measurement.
{"series": "Adsorption of NHx on graphite(0001)", "what_changes": "the number of H", "about": "These values are gathered from the members' own records, and the series may have further members that aren't given here. A pair of members is compared in the methods that have both. The methods disagree on it if two put it in opposite orders, each by more than any stated margin, and it's otherwise too close to tell if one is within that margin. Signs are counted likewise. A percentage is null where the mean size is within the margin. Agreement between methods doesn't show that they're right.", "quantities": [{"quantity": "adsorption energy, in eV", "methods_and_checks": ["Plane-wave PAW DFT, with one adsorbate in a periodic slab's cell. A learned potential proposed the poses, r²SCAN+rVV10 relaxed the best, and the other functionals took its lowest structure, which they relaxed again on metals and left as it was elsewhere, so another form may be lower in them. Each value is for the lowest structure found in which the adsorbate stays whole, counted from the clean slab and the free adsorbate, and is negative for binding. A member that reacted in every start, or in effect in its lowest structure, is missing. Reactions weren't searched for and no barrier was calculated, so a member with no remark on a lower product may be only metastable too. Members can also differ in their cell, as each one's coverage shows, and unlike surfaces in their slab's thickness and in how fully they're ended."], "members": [{"member": "N", "note": "0.8 per nm²; N bonded to the surface's C at 1.46 Å; its class is unchecked against measurements", "r²SCAN+rVV10": -0.39, "rev-vdW-DF2": -0.73, "RPBE-D3": -0.55}, {"member": "NH2", "note": "0.8 per nm²; no bond to the surface; its class is unchecked against measurements", "r²SCAN+rVV10": -0.16, "rev-vdW-DF2": -0.16, "RPBE-D3": -0.15}, {"member": "NH3", "note": "0.8 per nm²; no bond to the surface", "r²SCAN+rVV10": -0.15, "rev-vdW-DF2": -0.13, "RPBE-D3": -0.15}], "agreement": {"margin": 0.05, "all methods": {"on_each_member's_sign": {"agree": 3, "disagree": 0}, "on_each_pair's_order": {"agree": 2, "disagree": 0, "too_close_to_tell": 1}}, "rev-vdW-DF2 against r²SCAN+rVV10": {"on_each_member's_sign": {"agree": 3, "disagree": 0}, "on_each_pair's_order": {"agree": 2, "disagree": 0, "too_close_to_tell": 1}, "mean_difference": -0.107, "mean_absolute_difference_as_percent_of_the_mean_size": 51.4, "mean_absolute_difference_in_changes_between_members_as_percent_of_their_mean_size": 150.0}, "RPBE-D3 against r²SCAN+rVV10": {"on_each_member's_sign": {"agree": 3, "disagree": 0}, "on_each_pair's_order": {"agree": 2, "disagree": 0, "too_close_to_tell": 1}, "mean_difference": -0.05, "mean_absolute_difference_as_percent_of_the_mean_size": 24.3, "mean_absolute_difference_in_changes_between_members_as_percent_of_their_mean_size": 70.8}}}]}